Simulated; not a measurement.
{"property": "cleavage", "host": "C", "host_structure": "diamond-cubic", "plane": "(1 0 0)", "series": ["The cleavage of diamond-cubic C", "The cleavage of diamond-cubic crystals on (1 0 0)"], "definition": "The work of separation is the energy to part the crystal at a cut, per unit area, and so is the sum of the two new faces' energies. The rigid one moves the two sides apart with no atom relaxed, and the traction is its slope with the opening. The cut is the one with the lowest relaxed work that was found in the plane's own cell, and the lowest work also counts any wider cell that was searched. Griffith's toughness is the stress intensity at which a sharp mode-I crack on this plane releases the lowest work, by anisotropic elasticity in plane strain. It is given as a range over the directions of the crack's front. It leaves out lattice trapping and plastic flow, so a ductile metal's real toughness is far higher. The z axis is the plane's normal, so a slab's upper face is (1 0 0).", "method": "r²SCAN in VASP 6.6.1 (a patched build), on 22 atoms that are 19.6 Å thick, in a cell of 2.52 × 2.52 Å, with about 12.5 Å of vacuum once they're apart. The learned potential PET-MAD ranked 1 cut of the plane's own cell, and searched the lowest for other forms, in 32 relaxations from shakes and bursts of heat. It searched 3 doubled cells and the 2×2 one likewise, for reconstructions and stepped cuts, in 3766 more. r²SCAN then relaxed the starts that are listed, and every value and structure here is DFT's. No atom was added or removed, and a reconstruction of a longer period would be missed. Proposed forms in which a layer peels off, or a whole dense plane of a clean face slides onto other sites, were left out, since in a metastable crystal they begin another phase. The slab's middle, with 6 of its atoms, was held as in the crystal. The rest was relaxed on 81 k-points, and the energy is on 225 k-points, with Gaussian smearing of 0.1 eV and, where its faces differ, a dipole correction. A relaxation had that only if the slab has a gap and its two vacuum levels differ by over 1 eV. The closed cell has the same points in the plane, and its cut was opened by lengthening its third vector, with fewer points along that as it opens. All values are from plane waves to 600 eV and the PAW dataset C_GW_new. Stresses were corrected for the basis's Pulay stress. Moments, parallel on each face, were tried on the atoms that lose bonds, in the rigid cut and in any low slab with a gap under 0.6 eV. A magnetic state is given if it's over 4 meV lower, so where moments are just setting in, a traction can be too high by a few per cent of the peak. PBEsol and r²SCAN+rVV10 repeated the key energies, and the traction at r²SCAN's peak, as single points on its structures, strained to their own lattices, but for r²SCAN+rVV10, which is on r²SCAN's. HSE06 repeated the relaxed work on the unstrained structures and 36 k-points, with r²SCAN's change to the finer mesh added. The other functionals had the starting moments of r²SCAN's magnetic states, and tried no others. Bader's charges are from critic2. Neighbours are listed out to 1.88 Å, or to 1.22 times the nearest one's distance if that is more, and gaps are those on the k-mesh. There is no spin–orbit coupling, zero-point motion or temperature.", "known_errors": "On the cases calculated so far, the main method missed its check against published measurements, most of them taken from abstracts or at second hand: Griffith's toughness was off by 31% (0.18 MPa√m) at the median of 37 measured planes of brittle crystals, and too low in 25, and the order was right in 92% of the pairs whose measurements differ by over 30%. The plane of lowest toughness was one that is seen to cleave most readily in 36 of 47 crystals. In a sample of planes, a finer k-mesh or a thicker slab moved the work by under 1%, but by 3% where a face reconstructs deeply. Single points in a second code, our DFT code, on the same structures gave most works within 2%, and all within about 4%. With dispersion a slab still attracts its images: twice the vacuum raised such functionals' works by up to 0.013 J/m², which is 3% of a layered crystal's. A harder search of the wider cells was then added wherever a wider form competes, except in metallic elements, but such a plane may have a still lower one. The traction is that of the cut of the lowest rigid work, and on the learned potential another cut's peak is over 10% lower in 4% of planes.", "doubts": ["Some of these results are doubtful; see the notes after them."], "rigid_work_of_separation_J_per_m2": {"r2SCAN": 18.55, "PBEsol": 18.45, "r2SCAN+rVV10": 19.22}, "relaxed_work_of_separation_J_per_m2": {"r2SCAN": 17.81, "PBEsol": 17.84, "r2SCAN+rVV10": 18.49, "HSE06": 19.24}, "relaxed_work_of_separation_in_a_wider_cell_J_per_m2": {"r2SCAN": 10.38, "PBEsol": 10.26, "r2SCAN+rVV10": 11.13, "HSE06": 10.53}, "agreement_on_the_lowest_work": "The methods span 0.87 J/m², or 8% of their mean size.", "peak_traction_GPa": {"r2SCAN": 222.7, "PBEsol": 213.2, "r2SCAN+rVV10": 223.4}, "agreement_on_the_traction": "The methods span 10.2 GPa, or 5% of their mean size.", "opening_at_the_peak_r2SCAN_ang": 0.6, "Griffith_toughness_r2SCAN_MPa_sqrt_m": [3.46, 3.48], "stiffness_along_the_normal_r2SCAN_GPa": 1116, "cut": {"bonds_broken_in_the_cell": "2 C–C of 1.54 Å", "outermost_atoms": "1 C on both faces", "gap_between_its_atomic_planes_ang": 0.89, "bonds_broken_per_nm2": 31.6, "rigid_work_per_broken_bond_r2SCAN_eV": 3.66}, "perfect_crystal_r2SCAN": {"space_group": "Fd-3m (227)", "conventional_cell_to_which_the_indices_refer": {"a_ang": 3.558}, "gap_eV": 4.36, "atoms": [{"element": "C", "neighbours_ang": "4 C at 1.541", "bader_charge_e": 0.0}]}, "rigid_opening_r2SCAN": {"columns": ["opening_ang", "energy_J_per_m2", "traction_GPa", "gap_eV", "largest_moment_muB"], "rows": ["0 | 0.0 | -0.04 | 4.36 | –", "0.15 | 0.863 | 108.6 | 4.01 | –", "0.3 | 3.055 | 177.8 | 3.09 | –", "0.45 | 6.024 | 213.3 | 1.74 | –", "0.56 | 8.431 | 222.6 | 0.66 | –", "0.6 | 9.323 | 222.7 | 0.25 | –", "0.8 | 12.849 | 137.2 | 0.0 | –", "1.05 | 15.498 | 88.1 | 0.0 | –", "1.4 | 17.378 | 30.8 | 0.0 | –", "1.9 | 18.109 | 6.92 | 0.0 | 0.23", "2.6 | 18.388 | 2.93 | 0.0 | 0.21", "3.6 | 18.531 | 0.68 | 0.0 | 0.22", "apart | 18.546 | – | 0.0 | 0.22"]}, "starts_on_the_coarser_mesh_r2SCAN": [{"start": "the rigid cut", "work_J_per_m2": 18.04}, {"start": "a trial of moments", "work_J_per_m2": 17.81, "ended": "as the one given"}, {"start": "a shake of the best", "work_J_per_m2": 17.81}, {"start": "the potential's lowest", "cells": 2, "work_J_per_m2": 10.38, "ended": "as the one given"}, {"start": "the potential's lowest", "cells": 4, "cut": "another, which is stepped", "work_J_per_m2": 10.44}, {"start": "a trial of moments", "cells": 4, "cut": "another, which is stepped", "work_J_per_m2": 10.43}, {"start": "a shake of the best", "cells": 2, "work_J_per_m2": 10.38}], "relaxed_slab_r2SCAN": {"slab_gap_eV": 0.0, "work_function_eV": 6.83, "moment_muB_per_cell": 1.07, "outermost_atoms_of_either_face": [{"element": "C", "depth_ang": 0.0, "moved_outwards_ang": -0.08, "moved_sideways_ang": 0.0, "neighbours_ang": "2 C at 1.474", "moment_muB": 0.31}, {"element": "C", "depth_ang": 0.77, "moved_outwards_ang": 0.04, "moved_sideways_ang": 0.0, "neighbours_ang": "2 C at 1.474, 2 C at 1.566", "moment_muB": 0.03}, {"element": "C", "depth_ang": 1.7, "moved_outwards_ang": -0.01, "moved_sideways_ang": 0.0, "neighbours_ang": "2 C at 1.535, 2 C at 1.566", "moment_muB": 0.02}], "structure": {"cell_ang": [[2.516, 0.0, 0.0], [0.0, 2.516, 0.0], [0.0, 0.0, 31.2]], "atoms_ang": ["C 1.258 1.258 6.334", "C 0.000 1.258 7.102", "C 2.516 2.516 8.035", "C 1.258 2.516 8.915", "C 3.774 3.774 9.809", "C 2.516 3.774 10.697", "C 5.032 5.032 11.588", "C 3.774 5.032 12.477", "C 6.290 6.290 13.367", "C 5.032 6.290 14.256", "C 7.549 7.549 15.146", "C 6.290 7.549 16.036", "C 8.807 8.807 16.925", "C 7.549 8.807 17.815", "C 10.065 10.065 18.705", "C 8.807 10.065 19.594", "C 11.323 11.323 20.484", "C 10.065 11.323 21.373", "C 12.581 12.581 22.267", "C 11.323 12.581 23.147", "C 13.839 13.839 24.080", "C 12.581 13.839 24.848"]}}, "slab_in_the_wider_cell_r2SCAN": {"cell": "2.52 × 5.03 Å", "sort": "a reconstruction of the same cut", "slab_gap_eV": 1.51, "ionisation_energy_of_the_highest_filled_level_which_may_be_a_surface_state_eV": 5.86, "outermost_atoms_of_either_face": [{"element": "C", "depth_ang": 0.0, "neighbours_ang": "1 C at 1.374, 2 C at 1.507"}, {"element": "C", "depth_ang": 0.68, "neighbours_ang": "2 C at 1.507, 2 C at 1.574"}, {"element": "C", "depth_ang": 1.48, "neighbours_ang": "4 C at 1.571"}, {"element": "C", "depth_ang": 1.74, "neighbours_ang": "2 C at 1.511, 2 C at 1.578"}, {"element": "C", "depth_ang": 2.42, "neighbours_ang": "4 C at 1.573"}], "structure": {"cell_ang": [[2.516, 0.0, 0.0], [0.0, 5.032, 0.0], [0.0, 0.0, 31.2]], "atoms_ang": ["C 1.258 0.687 6.415", "C 0.000 1.165 7.092", "C 2.516 2.516 7.890", "C 1.258 2.516 8.834", "C 3.774 3.751 9.808", "C 2.516 3.752 10.697", "C 5.032 5.032 11.576", "C 3.774 5.032 12.470", "C 6.290 6.290 13.367", "C 5.032 6.290 14.257", "C 7.549 7.548 15.146", "C 6.290 7.548 16.036", "C 8.807 8.807 16.925", "C 7.549 8.807 17.815", "C 10.065 10.065 18.712", "C 8.807 10.065 19.606", "C 11.323 11.345 20.485", "C 10.065 11.346 21.374", "C 12.581 12.581 22.348", "C 11.323 12.581 23.292", "C 13.839 13.932 24.090", "C 12.581 14.410 24.767", "C 1.258 4.345 6.415", "C 0.000 3.867 7.092", "C 2.516 5.032 8.156", "C 1.258 5.032 8.993", "C 3.774 6.313 9.808", "C 2.516 6.313 10.697", "C 5.032 7.548 11.598", "C 3.774 7.548 12.483", "C 6.290 8.807 13.367", "C 5.032 8.807 14.257", "C 7.549 10.065 15.146", "C 6.290 10.065 16.036", "C 8.807 11.323 16.925", "C 7.549 11.323 17.815", "C 10.065 12.581 18.698", "C 8.807 12.581 19.584", "C 11.323 13.817 20.485", "C 10.065 13.816 21.374", "C 12.581 15.097 22.189", "C 11.323 15.097 23.025", "C 13.839 16.262 24.090", "C 12.581 15.784 24.767"]}}, "notes_on_the_results": {"doubts": ["From either of two starts, a single point for PBEsol's value kept under half the moments of the state that it repeats, so it may be another magnetic state's.", "The grid moves Bader's charges by up to 0.07 e among a slab's like atoms, so their mean is given, and a smaller charge means nothing.", "HSE06 ended with another total moment than r²SCAN's, so its value may be another state's."]}, "run_times": ["r²SCAN relaxation of the crystal, in VASP (2 atoms): 60 s on 16 vCPUs (AMD EPYC).", "a search of cuts and their faces on the learned potential PET-MAD (22 atoms): 161 s on 16 vCPUs (AMD EPYC).", "r²SCAN relaxation of a slab, in VASP, 2 runs (22 atoms): 287 to 932 s each on 16 vCPUs (AMD EPYC, Intel Xeon).", "r²SCAN relaxation of a slab, from a shake, in VASP (22 atoms): 2,042 s on 16 vCPUs (AMD EPYC).", "r²SCAN single point of the closed cell, in VASP, 2 runs (22 atoms): 33 to 117 s each on 16 vCPUs (AMD EPYC, Intel Xeon).", "r²SCAN single point of a slab, in VASP, 4 runs (22 atoms): 117 to 689 s each on 16 vCPUs (AMD EPYC, Intel Xeon).", "r²SCAN single point of a partly opened cut, in VASP, 11 runs (22 atoms): 108 to 863 s each on 16 vCPUs (AMD EPYC, Intel Xeon).", "PBEsol relaxation of the crystal, in VASP (2 atoms): 18 s on 16 vCPUs (AMD EPYC).", "PBEsol single point of the closed cell, in VASP (22 atoms): 60 s on 16 vCPUs (AMD EPYC).", "PBEsol single point of a slab, in VASP, 4 runs (22 atoms): 146 to 405 s each on 16 vCPUs (AMD EPYC, Intel Xeon).", "PBEsol single point of a partly opened cut, in VASP (22 atoms): 113 s on 16 vCPUs (AMD EPYC).", "r²SCAN+rVV10 single point of the closed cell, in VASP (22 atoms): 87 s on 16 vCPUs (AMD EPYC).", "r²SCAN+rVV10 single point of a slab, in VASP, 3 runs (22 atoms): 336 to 603 s each on 16 vCPUs (AMD EPYC).", "r²SCAN+rVV10 single point of a partly opened cut, in VASP (22 atoms): 287 s on 16 vCPUs (AMD EPYC).", "HSE06 single point of the closed cell, in VASP (22 atoms): 571 s on 32 vCPUs (Intel Xeon).", "HSE06 single point of a slab, in VASP, 4 runs (22 to 44 atoms): 1,760 to 10,416 s each on 32 vCPUs (AMD EPYC, Intel Xeon).", "a search of faces in a wider cell on the learned potential PET-MAD, 12 runs (44 to 88 atoms): 621 to 12,990 s each on 16 vCPUs (AMD EPYC).", "r²SCAN relaxation of a slab, in VASP, 5 runs (44 to 88 atoms): 535 to 6,832 s each on 32 vCPUs (AMD EPYC, Intel Xeon).", "r²SCAN relaxation of a slab, from a shake, in VASP (44 atoms): 1,962 s on 32 vCPUs (AMD EPYC).", "r²SCAN single point of a slab, in VASP, 4 runs (44 atoms): 150 to 616 s each on 32 vCPUs (AMD EPYC, Intel Xeon).", "PBEsol single point of a slab, in VASP, 3 runs (44 atoms): 320 to 777 s each on 32 vCPUs (AMD EPYC, Intel Xeon).", "r²SCAN+rVV10 single point of a slab, in VASP, 2 runs (44 atoms): 362 to 679 s each on 32 vCPUs (AMD EPYC, Intel Xeon).", "r²SCAN phonons and stiffness of the unstrained crystal, in VASP (32 atoms): 606 s on 32 vCPUs (AMD EPYC)."]}